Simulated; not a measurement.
{"formula": "Y2TaNi9", "space_group": "P4/mmm", "property": "Bader charges", "method": {"name": "r²SCAN, with Bader's analysis of the density", "program": "our DFT code", "known_error": "In our tests on over 100 crystals, our DFT code's and VASP's mean charges of an element differed by 0.01 e in the median, and by about 0.3 e at most, in perchlorates, where our DFT code's match a calculation with all the electrons."}, "notes": ["Sites are numbered by element in the order of the structure's list, and are given only where an element's atoms differ by 0.05 e or more.", "A Bader charge is not an oxidation state: in a salt it's usually smaller, and in an alloy it also counts how the atoms share the space.", "Our own script averages the atoms' charges, and gives any maximum of the density on a bond between two like atoms of a non-metal or metalloid to those atoms.", "Electrons between the atoms, as in an electride, count as an atom's unless the density has a maximum there.", "The values leave out spin–orbit coupling."], "structure": {"cell": {"a": 3.748, "c": 11.328}, "sites": [["Y", "2g", 0, 0, 0.3302], ["Ta", "1a", 0, 0, 0], ["Ni", "1c", 0.5, 0.5, 0], ["Ni", "2e", 0, 0.5, 0.5], ["Ni", "2h", 0.5, 0.5, 0.3222], ["Ni", "4i", 0, 0.5, 0.1503]], "relaxed_in": "r²SCAN", "starting_structure": "a guess, made by putting other elements into a known structure and scaling its cell"}, "values": {"mean_charges_e": {"Y": 1.5, "Ta": 1.32, "Ni": -0.48}, "charges_of_unlike_sites_e": {"Ni1": -0.35, "Ni2": -0.51, "Ni3": -0.54, "Ni4": -0.46}, "mean_basin_volumes_Å3": {"Y": 12.7, "Ta": 12.7, "Ni": 13.5}}, "ground_state": {"method": "r²SCAN", "program": "our DFT code", "energy_above_hull_meV_per_atom": 116, "magnetic_order": "none"}, "run_times": {"this_property": ["Our DFT code, r²SCAN single point with Bader charges (12 atoms, 588 k-points): 31 s on 4 vCPUs (AMD EPYC)."]}}